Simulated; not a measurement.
{"series": "Ir clusters on monolayer MoS₂", "what_changes": "the number of atoms", "about": "These values are gathered from the members' own records, and the series may have further members that aren't given here. A pair of members is compared in the methods that have both. The methods disagree on it if two put it in opposite orders, each by more than any stated margin, and it's otherwise too close to tell if one is within that margin. Signs are counted likewise. A percentage is null where the mean size is within the margin. Agreement between methods doesn't show that they're right.", "quantities": [{"quantity": "heaped less flat, for the whole cluster (positive if flat is lower), in eV", "methods_and_checks": ["Slab DFT in our DFT code, on the lowest flat and heaped clusters that a search with learned potentials and DFT found. Each semilocal method relaxed those, and any hybrid's or VASP's values are single points. A positive binding is a gain. One that breaks or much stretches a bond of the slab counts as reacted, and is used only where no other was found, or where most clusters react. A cluster is heaped if an atom sits on top of others, or stands over 1.2 Å above one and clearly further from the slab, so an upright one counts. Any other is called flat, and can be tilted, puckered or even three-dimensional. Either may be a saddle. This method missed our own marks against measurements. In r²SCAN+rVV10, dimers' binding on metals had a median error of 47% (0.09 eV; always guessing the measured median gives 34%), too strong in 6 of 14, with the right sign in 10 of 11 changes over 0.1 eV. Lone atoms' binding, nearly all on metals, had a median error of 26% (0.53 eV; always guessing the measured median gives 15%), too strong in 21 of 26, with the right sign in 48 of 62 changes over 0.1 eV. Whether the flat cluster of six is the lower gave the observed wetting in 50 of 59 pairs, and wrongly said 'wets' in 9 and 'does not wet' in 0, while guessing that metals alone are wetted gets 50. No nitride, silica or passivated face was among these. The search can miss a form's lowest cluster, and the slab, its mesh or a sheet's cell can be too small. A search of twice the effort from another seed, on 25 random pairs whose surface mostly stays intact, ended over 0.1 eV lower for 8 of 129 structures and as much higher for 1 (by at most 1.2 eV, or 11% of that one's binding against free atoms). It found 6 forms that the first hadn't, and missed 3. With a denser mesh (and a metal one layer thicker) or a wider sheet, the binding per atom of 12 clusters of four against free atoms moved by at most 0.09 eV (2%). Heaped less flat moved by at most 0.11 eV (10% of its mean size), but for one case whose new search missed the lowest heap, by 2.0 eV."], "members": [{"member": "2 atoms", "note": "A reacted structure lies 1.2 eV lower in r²SCAN+rVV10. Its own record lists doubts.", "r²SCAN+rVV10": 0.68, "PBEsol": 1.33, "rev-vdW-DF2": 0.85, "HSE06+D3(BJ)": 0.91}, {"member": "3 atoms", "note": "A reacted structure lies 1.1 eV lower in r²SCAN+rVV10. Its own record lists doubts.", "r²SCAN+rVV10": -0.25, "PBEsol": 0.11, "rev-vdW-DF2": -0.22}, {"member": "4 atoms", "note": "Its own record lists doubts.", "r²SCAN+rVV10": -0.87, "PBEsol": -0.83, "rev-vdW-DF2": -0.65, "HSE06+D3(BJ)": -0.91}, {"member": "5 atoms", "note": "Its flat form's atoms differ in height by 0.8 Å, so that form isn't a level layer. Its own record lists doubts.", "r²SCAN+rVV10": -1.27, "PBEsol": -1.26, "rev-vdW-DF2": -1.35}, {"member": "6 atoms", "note": "Its own record lists doubts.", "r²SCAN+rVV10": -0.83, "PBEsol": -0.45, "rev-vdW-DF2": -0.6, "HSE06+D3(BJ)": -0.63}], "agreement": {"margin": 0.05, "all methods": {"on_each_member's_sign": {"agree": 4, "disagree": 1}, "on_each_pair's_order": {"agree": 9, "disagree": 0, "too_close_to_tell": 1}}, "PBEsol against r²SCAN+rVV10": {"on_each_member's_sign": {"agree": 4, "disagree": 1}, "on_each_pair's_order": {"agree": 9, "disagree": 0, "too_close_to_tell": 1}, "mean_difference": 0.288, "mean_absolute_difference_as_percent_of_the_mean_size": 36.9, "mean_absolute_difference_in_changes_between_members_as_percent_of_their_mean_size": 35.8}, "rev-vdW-DF2 against r²SCAN+rVV10": {"on_each_member's_sign": {"agree": 5, "disagree": 0}, "on_each_pair's_order": {"agree": 9, "disagree": 0, "too_close_to_tell": 1}, "mean_difference": 0.114, "mean_absolute_difference_as_percent_of_the_mean_size": 18.7, "mean_absolute_difference_in_changes_between_members_as_percent_of_their_mean_size": 17.9}, "HSE06+D3(BJ) against r²SCAN+rVV10": {"on_each_member's_sign": {"agree": 3, "disagree": 0}, "on_each_pair's_order": {"agree": 2, "disagree": 0, "too_close_to_tell": 1}, "mean_difference": 0.13, "mean_absolute_difference_as_percent_of_the_mean_size": 19.7, "mean_absolute_difference_in_changes_between_members_as_percent_of_their_mean_size": 17.4}}}, {"quantity": "binding of the last atom, against a lone adatom, in eV", "methods_and_checks": ["Slab DFT in our DFT code, on the lowest flat and heaped clusters that a search with learned potentials and DFT found. Each semilocal method relaxed those, and any hybrid's or VASP's values are single points. A positive binding is a gain. One that breaks or much stretches a bond of the slab counts as reacted, and is used only where no other was found, or where most clusters react. A cluster is heaped if an atom sits on top of others, or stands over 1.2 Å above one and clearly further from the slab, so an upright one counts. Any other is called flat, and can be tilted, puckered or even three-dimensional. Either may be a saddle. This method missed our own marks against measurements. In r²SCAN+rVV10, dimers' binding on metals had a median error of 47% (0.09 eV; always guessing the measured median gives 34%), too strong in 6 of 14, with the right sign in 10 of 11 changes over 0.1 eV. Lone atoms' binding, nearly all on metals, had a median error of 26% (0.53 eV; always guessing the measured median gives 15%), too strong in 21 of 26, with the right sign in 48 of 62 changes over 0.1 eV. Whether the flat cluster of six is the lower gave the observed wetting in 50 of 59 pairs, and wrongly said 'wets' in 9 and 'does not wet' in 0, while guessing that metals alone are wetted gets 50. No nitride, silica or passivated face was among these. The search can miss a form's lowest cluster, and the slab, its mesh or a sheet's cell can be too small. A search of twice the effort from another seed, on 25 random pairs whose surface mostly stays intact, ended over 0.1 eV lower for 8 of 129 structures and as much higher for 1 (by at most 1.2 eV, or 11% of that one's binding against free atoms). It found 6 forms that the first hadn't, and missed 3. With a denser mesh (and a metal one layer thicker) or a wider sheet, the binding per atom of 12 clusters of four against free atoms moved by at most 0.09 eV (2%). Heaped less flat moved by at most 0.11 eV (10% of its mean size), but for one case whose new search missed the lowest heap, by 2.0 eV."], "members": [{"member": "2 atoms", "note": "A reacted structure lies 1.2 eV lower in r²SCAN+rVV10. Its own record lists doubts.", "r²SCAN+rVV10": 1.21, "PBEsol": 1.36, "rev-vdW-DF2": 1.28, "HSE06+D3(BJ)": 1.14}, {"member": "3 atoms", "note": "A reacted structure lies 1.1 eV lower in r²SCAN+rVV10. Its own record lists doubts.", "r²SCAN+rVV10": 1.79, "PBEsol": 1.58, "rev-vdW-DF2": 1.7}, {"member": "4 atoms", "note": "Its own record lists doubts.", "r²SCAN+rVV10": 2.25, "PBEsol": 2.18, "rev-vdW-DF2": 2.12}, {"member": "5 atoms", "note": "Its flat form's atoms differ in height by 0.8 Å, so that form isn't a level layer. Its own record lists doubts.", "r²SCAN+rVV10": 2.35, "PBEsol": 2.25, "rev-vdW-DF2": 2.49}, {"member": "6 atoms", "note": "Its own record lists doubts.", "r²SCAN+rVV10": 2.24, "PBEsol": 1.68, "rev-vdW-DF2": 2.24}], "agreement": {"margin": 0.05, "all methods": {"on_each_member's_sign": {"agree": 5, "disagree": 0}, "on_each_pair's_order": {"agree": 9, "disagree": 1}}, "PBEsol against r²SCAN+rVV10": {"on_each_member's_sign": {"agree": 5, "disagree": 0}, "on_each_pair's_order": {"agree": 9, "disagree": 0, "too_close_to_tell": 1}, "mean_difference": -0.158, "mean_absolute_difference_as_percent_of_the_mean_size": 11.1, "mean_absolute_difference_in_changes_between_members_as_percent_of_their_mean_size": 56.9}, "rev-vdW-DF2 against r²SCAN+rVV10": {"on_each_member's_sign": {"agree": 5, "disagree": 0}, "on_each_pair's_order": {"agree": 9, "disagree": 0, "too_close_to_tell": 1}, "mean_difference": -0.002, "mean_absolute_difference_as_percent_of_the_mean_size": 4.4, "mean_absolute_difference_in_changes_between_members_as_percent_of_their_mean_size": 25.5}}}, {"quantity": "energy per atom over the bulk metal, in eV", "methods_and_checks": ["Slab DFT in our DFT code, on the lowest flat and heaped clusters that a search with learned potentials and DFT found. Each semilocal method relaxed those, and any hybrid's or VASP's values are single points. A positive binding is a gain. One that breaks or much stretches a bond of the slab counts as reacted, and is used only where no other was found, or where most clusters react. A cluster is heaped if an atom sits on top of others, or stands over 1.2 Å above one and clearly further from the slab, so an upright one counts. Any other is called flat, and can be tilted, puckered or even three-dimensional. Either may be a saddle. This method missed our own marks against measurements. In r²SCAN+rVV10, dimers' binding on metals had a median error of 47% (0.09 eV; always guessing the measured median gives 34%), too strong in 6 of 14, with the right sign in 10 of 11 changes over 0.1 eV. Lone atoms' binding, nearly all on metals, had a median error of 26% (0.53 eV; always guessing the measured median gives 15%), too strong in 21 of 26, with the right sign in 48 of 62 changes over 0.1 eV. Whether the flat cluster of six is the lower gave the observed wetting in 50 of 59 pairs, and wrongly said 'wets' in 9 and 'does not wet' in 0, while guessing that metals alone are wetted gets 50. No nitride, silica or passivated face was among these. The search can miss a form's lowest cluster, and the slab, its mesh or a sheet's cell can be too small. A search of twice the effort from another seed, on 25 random pairs whose surface mostly stays intact, ended over 0.1 eV lower for 8 of 129 structures and as much higher for 1 (by at most 1.2 eV, or 11% of that one's binding against free atoms). It found 6 forms that the first hadn't, and missed 3. With a denser mesh (and a metal one layer thicker) or a wider sheet, the binding per atom of 12 clusters of four against free atoms moved by at most 0.09 eV (2%). Heaped less flat moved by at most 0.11 eV (10% of its mean size), but for one case whose new search missed the lowest heap, by 2.0 eV."], "members": [{"member": "2 atoms", "note": "A reacted structure lies 1.2 eV lower in r²SCAN+rVV10. Its own record lists doubts.", "r²SCAN+rVV10": 3.78, "PBEsol": 3.61, "rev-vdW-DF2": 3.62}, {"member": "3 atoms", "note": "A reacted structure lies 1.1 eV lower in r²SCAN+rVV10. Its own record lists doubts.", "r²SCAN+rVV10": 3.39, "PBEsol": 3.31, "rev-vdW-DF2": 3.27}, {"member": "4 atoms", "note": "Its own record lists doubts.", "r²SCAN+rVV10": 3.07, "PBEsol": 3.01, "rev-vdW-DF2": 2.99}, {"member": "5 atoms", "note": "Its flat form's atoms differ in height by 0.8 Å, so that form isn't a level layer. Its own record lists doubts.", "r²SCAN+rVV10": 2.87, "PBEsol": 2.82, "rev-vdW-DF2": 2.74}, {"member": "6 atoms", "note": "Its own record lists doubts.", "r²SCAN+rVV10": 2.75, "PBEsol": 2.78, "rev-vdW-DF2": 2.62}], "agreement": {"margin": 0.04, "all methods": {"on_each_member's_sign": {"agree": 5, "disagree": 0}, "on_each_pair's_order": {"agree": 9, "disagree": 0, "too_close_to_tell": 1}}, "PBEsol against r²SCAN+rVV10": {"on_each_member's_sign": {"agree": 5, "disagree": 0}, "on_each_pair's_order": {"agree": 9, "disagree": 0, "too_close_to_tell": 1}, "mean_difference": -0.066, "mean_absolute_difference_as_percent_of_the_mean_size": 2.5, "mean_absolute_difference_in_changes_between_members_as_percent_of_their_mean_size": 16.7}, "rev-vdW-DF2 against r²SCAN+rVV10": {"on_each_member's_sign": {"agree": 5, "disagree": 0}, "on_each_pair's_order": {"agree": 10, "disagree": 0}, "mean_difference": -0.124, "mean_absolute_difference_as_percent_of_the_mean_size": 3.9, "mean_absolute_difference_in_changes_between_members_as_percent_of_their_mean_size": 6.6}}}]}